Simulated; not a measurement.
{"series": "Ordered monolayers: R = undecyl; bare W(110); 4.04 molecules per nm²", "what_changes": "the head", "about": "These values are gathered from the members' own records, and the series may have further members that aren't given here. A pair of members is compared in the methods that have both. The methods disagree on it if two put it in opposite orders, each by more than any stated margin, and it's otherwise too close to tell if one is within that margin. Signs are counted likewise. A percentage is null where the mean size is within the margin. Agreement between methods doesn't show that they're right.", "quantities": [{"quantity": "the energy of the equation, per molecule, in eV", "methods_and_checks": ["Plane-wave PAW DFT in VASP 6.6.1, at 0 K with no vibrations. rev-vdW-DF2 relaxed the structures, and r²SCAN+rVV10, optB88-vdW and BEEF-vdW are single points on those. These calculations missed our marks against measured monolayers, as their changes of work function are off by 69 to 87%, mostly too negative, and their energies are unchecked. A second, harder search of 55 random layers found a packing over 0.1 eV lower for 3 of them, by up to 0.3 eV (16%). It moved their changes of work function, which depend strongly on the packing, by about 0.14 eV (12%) on average, and by up to 1.6 eV."], "members": [{"member": "R–COOH → RCOO* + ½ H₂", "note": "A carboxylate has bent over, and binds through its carbon too, with two single C–O bonds. Its dipole is unlike the upright form's.", "rev-vdW-DF2": -2.96, "r²SCAN+rVV10": -3.12, "optB88-vdW": -3.36, "BEEF-vdW": -2.36}, {"member": "R–PO(OH)₂ → RPO₃H* + ½ H₂", "rev-vdW-DF2": -3.55, "r²SCAN+rVV10": -3.77, "optB88-vdW": -3.99, "BEEF-vdW": -2.9}, {"member": "R–SH → RS* + ½ H₂", "rev-vdW-DF2": -3.21, "r²SCAN+rVV10": -3.39, "optB88-vdW": -3.46, "BEEF-vdW": -2.74}], "agreement": {"margin": 0.1, "all methods": {"on_each_member's_sign": {"agree": 3, "disagree": 0}, "on_each_pair's_order": {"agree": 2, "disagree": 0, "too_close_to_tell": 1}}, "r²SCAN+rVV10 against rev-vdW-DF2": {"on_each_member's_sign": {"agree": 3, "disagree": 0}, "on_each_pair's_order": {"agree": 3, "disagree": 0}, "mean_difference": -0.187, "mean_absolute_difference_as_percent_of_the_mean_size": 5.8, "mean_absolute_difference_in_changes_between_members_as_percent_of_their_mean_size": 10.2}, "optB88-vdW against rev-vdW-DF2": {"on_each_member's_sign": {"agree": 3, "disagree": 0}, "on_each_pair's_order": {"agree": 2, "disagree": 0, "too_close_to_tell": 1}, "mean_difference": -0.363, "mean_absolute_difference_as_percent_of_the_mean_size": 11.2, "mean_absolute_difference_in_changes_between_members_as_percent_of_their_mean_size": 32.2}, "BEEF-vdW against rev-vdW-DF2": {"on_each_member's_sign": {"agree": 3, "disagree": 0}, "on_each_pair's_order": {"agree": 3, "disagree": 0}, "mean_difference": 0.573, "mean_absolute_difference_as_percent_of_the_mean_size": 17.7, "mean_absolute_difference_in_changes_between_members_as_percent_of_their_mean_size": 30.5}}}, {"quantity": "the change of work function, in eV", "methods_and_checks": ["Plane-wave PAW DFT in VASP 6.6.1, at 0 K with no vibrations. rev-vdW-DF2 relaxed the structures, and r²SCAN+rVV10, optB88-vdW and BEEF-vdW are single points on those. These calculations missed our marks against measured monolayers, as their changes of work function are off by 69 to 87%, mostly too negative, and their energies are unchecked. A second, harder search of 55 random layers found a packing over 0.1 eV lower for 3 of them, by up to 0.3 eV (16%). It moved their changes of work function, which depend strongly on the packing, by about 0.14 eV (12%) on average, and by up to 1.6 eV."], "members": [{"member": "R–COOH → RCOO* + ½ H₂", "note": "A carboxylate has bent over, and binds through its carbon too, with two single C–O bonds. Its dipole is unlike the upright form's.", "rev-vdW-DF2": -1.54, "r²SCAN+rVV10": -1.66, "optB88-vdW": -1.48, "BEEF-vdW": -1.44}, {"member": "R–PO(OH)₂ → RPO₃H* + ½ H₂", "rev-vdW-DF2": -2.8, "r²SCAN+rVV10": -2.92, "optB88-vdW": -2.76, "BEEF-vdW": -2.68}, {"member": "R–SH → RS* + ½ H₂", "rev-vdW-DF2": -2.03, "r²SCAN+rVV10": -2.14, "optB88-vdW": -1.99, "BEEF-vdW": -1.92}], "agreement": {"margin": 0.3, "all methods": {"on_each_member's_sign": {"agree": 3, "disagree": 0}, "on_each_pair's_order": {"agree": 3, "disagree": 0}}, "r²SCAN+rVV10 against rev-vdW-DF2": {"on_each_member's_sign": {"agree": 3, "disagree": 0}, "on_each_pair's_order": {"agree": 3, "disagree": 0}, "mean_difference": -0.117, "mean_absolute_difference_as_percent_of_the_mean_size": 5.5, "mean_absolute_difference_in_changes_between_members_as_percent_of_their_mean_size": 0.8}, "optB88-vdW against rev-vdW-DF2": {"on_each_member's_sign": {"agree": 3, "disagree": 0}, "on_each_pair's_order": {"agree": 3, "disagree": 0}, "mean_difference": 0.0467, "mean_absolute_difference_as_percent_of_the_mean_size": 2.2, "mean_absolute_difference_in_changes_between_members_as_percent_of_their_mean_size": 1.6}, "BEEF-vdW against rev-vdW-DF2": {"on_each_member's_sign": {"agree": 3, "disagree": 0}, "on_each_pair's_order": {"agree": 3, "disagree": 0}, "mean_difference": 0.11, "mean_absolute_difference_as_percent_of_the_mean_size": 5.2, "mean_absolute_difference_in_changes_between_members_as_percent_of_their_mean_size": 1.6}}}]}